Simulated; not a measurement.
{"reaction": "RhH3F3 + BH3 → RhH4F2 + BH2F", "what": "Exchange of ligands in the gas: F on Rh changes places with H on the B of BH3.", "about": "One reaction of two uncharged molecules in the gas. The first is a precursor for atomic layer or chemical vapour deposition, a fragment of one or the product of its earlier exchanges, and the other a co-reactant, etchant, by-product or radical that it may meet. Such reactions run where doses overlap, and are only analogues of those on a surface. The reaction was listed by rule, so the same pair may react faster in another way, and its molecules may never have been made. Each is taken as a monomer, though some, such as BH3 and many of Al's, dimerise. Formulas show which atoms are joined, and no multiple bonds.", "method": {"program": "PySCF 2.15.1, in Gaussian basis sets with density fitting. Elements beyond Kr have scalar-relativistic core potentials, and lighter ones no relativity.", "search": "The learned potential OrbMol-v2 searched each molecule's shapes, conformers and spins. It sought the path from random guesses with the bonds half made, and by drawing the free molecules together, and followed each saddle down on both sides. Isomers of one complex are taken to interconvert freely.", "structures": "The lowest few forms of each molecule and the lowest path's saddles were relaxed in ωB97X-D3(BJ), in def2-TZVP with def2-SVP on C and H. So were that path's intermediates, and the reactants' complex and the deepest one where the potential binds them by over 34 kJ/mol, in one whole spin. That functional also gave the harmonic vibrations (by finite differences), the dipoles, the Mayer bond orders and the Hirshfeld charges, whose free atoms are spherical, spin-restricted Hartree–Fock ones."}, "no_result": "RhH4F2 has no result, as its calculation gave no sound minimum. So no path was sought.", "run_times": ["search over shapes, conformers and spins, with the learned potential OrbMol-v2, 4 runs (4 to 7 atoms): 12 to 41 s each on 4 vCPUs (AMD EPYC).", "ωB97X-D3(BJ) relaxations and vibrations, and single points in four functionals, in PySCF, 2 runs (7 atoms): 1,072 to 1,160 s each on 16 vCPUs (AMD EPYC, Intel Xeon).", "ωB97X-D3(BJ) relaxations and vibrations, and single points in four functionals, in PySCF, 2 runs (4 atoms): 14 to 30 s each on 4 vCPUs (AMD EPYC)."]}